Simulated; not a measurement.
{"reaction": "RuCl4 + (CH3)2NNH2 → Ru(CH3N(CH3)NH)Cl3 + HCl", "what": "Protolysis in the gas: the CH3N(CH3)NH of (CH3)2NNH2 takes the place of Cl on Ru, and that leaves with its H.", "about": "One reaction of two uncharged molecules in the gas. The first is a precursor for atomic layer or chemical vapour deposition, a fragment of one or the product of its earlier exchanges, and the other a co-reactant, etchant, by-product or radical that it may meet. Such reactions run where doses overlap, and are only analogues of those on a surface. The reaction was listed by rule, so the same pair may react faster in another way, and its molecules may never have been made. Each is taken as a monomer, though some, such as BH3 and many of Al's, dimerise. Formulas show which atoms are joined, and no multiple bonds.", "method": {"program": "PySCF 2.15.1, in Gaussian basis sets with density fitting. Elements beyond Kr have scalar-relativistic core potentials, and lighter ones no relativity.", "search": "The learned potential OrbMol-v2 searched each molecule's shapes, conformers and spins. It sought the path from random guesses with the bonds half made, and by drawing the free molecules together, and followed each saddle down on both sides. Isomers of one complex are taken to interconvert freely.", "structures": "The lowest few forms of each molecule and the lowest path's saddles were relaxed in ωB97X-D3(BJ), in def2-TZVP with def2-SVP on C and H. So were that path's intermediates, and the reactants' complex and the deepest one where the potential binds them by over 34 kJ/mol, in one whole spin. That functional also gave the harmonic vibrations (by finite differences), the dipoles, the Mayer bond orders and the Hirshfeld charges, whose free atoms are spherical, spin-restricted Hartree–Fock ones.", "energies": "Single points on those structures in def2-TZVPD, with no counterpoise correction. ωB97M-V is the main method, and each molecule has the spin that is lowest in it. Open shells are unrestricted, and so is a singlet saddle, pair's complex or molecule with a partly filled d shell, where ωB97X-D3(BJ) finds that lower. Those states were tested for stability only in that functional, from which the others start. The d⁰ molecules of Cr, Ru and Os were tested too, unless a doubt says otherwise, but are taken as open shells only where all four functionals prefer that by 8 kJ/mol or more, since exact exchange favours it. Other singlet molecules are restricted and untested. r²SCAN has no exact exchange, and usually puts barriers too low. Spin–orbit coupling is left out, but for the levels of free O, OH and halogen atoms, which are from separate first-order PBE0 runs in our DFT code.", "CCSD(T)": "On restricted Hartree–Fock orbitals with a frozen core, in def2-TZVPP, plus MP2's change on going to def2-QZVPP. It isn't extrapolated to a complete basis. Transition metals' outer s and p shells, and the d shells of Ga to Br and In to I, are correlated in these valence bases with no counterpoise correction, which overbinds their saddles and complexes (by up to 26 kJ/mol, or 39%, in a few tests in MP2).", "thermal_terms": "Ideal gases at 1 bar, of rigid rotors with unscaled harmonic vibrations, each in one conformer. The entropy of modes under about 100 cm⁻¹ is damped by Grimme's formula. All the methods share these terms.", "rates": "Transition-state theory from the free reactants over each saddle, with Eckart's tunnelling. That is in series with their meeting, as hard spheres 5 Å across, and with the products' parting, by detailed balance with such a meeting (or for a single product, with its falling apart at kT/h). They're forward rates, in the limit of high pressure, with any complex in a steady state. An error of 10 kJ/mol changes one eightfold at 300 °C. The shared entropies' error can be tenfold too, and isn't in the spread."}, "known_errors": ["Against measurements on small molecules, ωB97M-V missed three of our five marks. Its reaction enthalpies are off by 7 kJ/mol on average (8%) in 27 cases with no transition metal, which passed, and by 20 (24%) in 14 with one, which missed. Its 16 rates of abstraction are off threefold on average, which passed. Its 12 other rates are off twentyfold, and their changes between like cases by 106%, which missed. The worst are its only two of transition metals: Ti(NMe2)4 with NH3 is ten million times too slow, for no known reason, and Fe(CO)4 with H2, which changes spin, 20,000 times too fast. Its 20 activation energies are off by 7 kJ/mol (42%), which missed. In that order CCSD(T), which lacks that Ti case, is off by 6%, 16%, elevenfold, eightfold and 21%. Four more cases have no calculated rate. Nearly all the rates are of silanes and germanes, and none is of Mo, W, Ru, Rh or Ir, nor of an exchange between centres, a silylation, an addition to an oxo or a transfer of O.", "In 47 random cases with a rate, most of them small, a separate search from other random starts gave one over ten times higher in 1 (2%), by 300,000 times, and over ten times lower in 2.", "DFT refines only the potential's lowest saddle for a stage, unless that fails. "], "molecules": {"RuCl4": {"spin": "singlet", "other_spins_over_it_kJ_mol": {"quintet": {"ωB97M-V": 25.2, "PW6B95-D3(BJ)": 20.9, "PBE0-D3(BJ)": 6.1, "r²SCAN-D4": -11.8}, "triplet": {"ωB97M-V": 33.0, "PW6B95-D3(BJ)": 28.4, "PBE0-D3(BJ)": 22.0, "r²SCAN-D4": 18.0}}, "reacting_bonds": ["Ru–Cl 2.16 Å, order 1.10"], "charges_e": ["Ru +0.51"], "dipole_D": 0.01, "symmetry_number": 12}, "(CH3)2NNH2": {"spin": "singlet", "reacting_bonds": ["H–N 1.01 Å, order 0.99"], "dipole_D": 1.7, "symmetry_number": 1}, "Ru(CH3N(CH3)NH)Cl3": {"spin": "singlet", "other_spins_over_it_kJ_mol": {"triplet": {"ωB97M-V": 8.8, "PW6B95-D3(BJ)": 4.4, "PBE0-D3(BJ)": -3.5, "r²SCAN-D4": -11.5}}, "reacting_bonds": ["Ru–N 1.90 Å, order 1.02; summed over that group's 2 donor atoms, 1.46"], "charges_e": ["Ru +0.49"], "dipole_D": 8.05, "symmetry_number": 1}, "HCl": {"spin": "singlet", "reacting_bonds": ["H–Cl 1.28 Å, order 0.99"], "dipole_D": 1.26, "symmetry_number": 1}}, "reaction_enthalpy_at_298_K_kJ_mol": {"ωB97M-V": -73.0, "PW6B95-D3(BJ)": -65.4, "PBE0-D3(BJ)": -65.2, "r²SCAN-D4": -60.1, "CCSD(T)": -85.5, "range": "25.4 kJ/mol, 36% of their mean size", "signs": "agree"}, "of_which_zero_point_kJ_mol": -7.8, "reaction_entropy_at_298_K_J_mol_K": -31.4, "ωB97M-V_reaction_free_energy_at_1_bar_kJ_mol": {"100 °C": -61.4, "200 °C": -58.7, "300 °C": -56.3, "400 °C": -54.0}, "paths": [{"whole_spin": "singlet", "tries": 128, "path": "The lowest found. A lower one may exist.", "stages": [{"saddle_between": "the reactants' complex and the products' complex, by descents on the potential, whose saddle is like this one", "imaginary_mode_cm-1": "793i", "enthalpy_over_the_free_reactants_at_298_K_kJ_mol": {"ωB97M-V": -74.0, "PW6B95-D3(BJ)": -62.7, "PBE0-D3(BJ)": -68.6, "r²SCAN-D4": -70.1, "CCSD(T)": -89.4, "range": "26.7 kJ/mol, 37% of their mean size", "signs": "agree"}, "of_which_zero_point_kJ_mol": -4.0, "entropy_at_298_K_J_mol_K": -191.9, "parting": ["Ru–Cl 2.55 Å, order 0.50", "H–N 1.43 Å, order 0.23"], "forming": ["Ru–N 1.98 Å, order 0.80; summed over that group's 2 donor atoms, 1.31", "H–Cl 1.45 Å, order 0.68"], "charge_on_the_first_reactants_atoms_e": -0.4, "structure_Å": "Ru 0.00 0.00 0.00; Cl 2.12 -0.42 -0.72; Cl -2.44 0.45 0.56; Cl 0.66 0.62 2.05; Cl -0.35 1.18 -1.86; C -0.94 -2.17 1.96; H -0.20 -2.15 2.77; H -1.67 -1.37 2.14; H -1.44 -3.15 1.91; N -0.22 -1.92 0.69; C 0.83 -2.94 0.47; H 1.63 -2.76 1.21; H 1.25 -2.82 -0.53; H 0.39 -3.94 0.61; N -1.03 -1.64 -0.41; H -0.73 -2.13 -1.24; H -2.16 -0.83 -0.04"}], "lowest_complexes_found": [{"what": "the reactants' complex", "enthalpy_over_the_free_reactants_at_298_K_kJ_mol": {"ωB97M-V": -116.7, "PW6B95-D3(BJ)": -112.1, "PBE0-D3(BJ)": -116.0, "r²SCAN-D4": -118.6, "range": "6.5 kJ/mol, 6% of their mean size", "signs": "agree"}, "entropy_at_298_K_J_mol_K": -187.5, "parting": ["Ru–Cl 2.19 Å, order 1.03", "H–N 1.02 Å, order 0.98"], "forming": ["Ru–N 2.23 Å, order 0.43; summed over that group's 2 donor atoms, 0.46", "H–Cl 2.54 Å, order 0.04"], "charge_on_the_first_reactants_atoms_e": -0.17, "spin_on_them": 0.0}]}], "rates": {"°C": [100, 200, 300, 400], "log10_rate_constant_cm3_per_molecule_and_s": {"ωB97M-V": [-9.5, -9.5, -9.6, -10.1], "PW6B95-D3(BJ)": [-9.5, -9.7, -10.3, -10.9], "PBE0-D3(BJ)": [-9.5, -9.5, -9.9, -10.5], "r²SCAN-D4": [-9.5, -9.5, -9.8, -10.4], "CCSD(T)": [-9.5, -9.4, -9.4, -9.5], "range": [0.0, 0.3, 0.9, 1.4]}, "ωB97M-V_log10_chance_per_collision": [0.0, 0.0, -0.2, -0.8], "ωB97M-V_limited_at_300_°C_by": "the reactants' meeting, so this is only a ceiling, and the need to line up can make the real rate far lower", "ωB97M-V_tunnelling_factor_at_the_highest_saddle": [1.0, 1.0, 1.0, 1.0]}, "doubts": ["Some of these results are doubtful; see the notes after them."], "notes_on_the_results": {"doubts": ["RuCl4 is lower as a quintet in r²SCAN-D4 (12 kJ/mol), but every method's values are for the singlet.", "Ru(CH3N(CH3)NH)Cl3 is lower as a triplet in PBE0-D3(BJ) (4 kJ/mol) and r²SCAN-D4 (11 kJ/mol), but every method's values are for the singlet.", "Its highest saddle lies below the free reactants in electronic energy, where transition-state theory overstates the rate. No barrier was sought on the way into the complex before it."]}, "run_times": ["search over shapes, conformers and spins, with the learned potential OrbMol-v2, 4 runs (2 to 15 atoms): 10 to 120 s each on 4 vCPUs (AMD EPYC, Intel Xeon).", "ωB97X-D3(BJ) relaxations and vibrations, and single points in four functionals, in PySCF, 2 runs (5 to 15 atoms): 3,400 to 5,652 s each on 16 vCPUs (AMD EPYC).", "ωB97X-D3(BJ) relaxations and vibrations, and single points in four functionals, in PySCF, 2 runs (2 to 12 atoms): 8 to 291 s each on 4 vCPUs (AMD EPYC).", "search for a reaction's path, with the learned potential OrbMol-v2, 2 runs (17 atoms): 407 to 483 s each on 16 vCPUs (AMD EPYC).", "ωB97X-D3(BJ) saddle search and vibrations, and single points in four functionals, in PySCF (17 atoms): 1,234 s on 16 vCPUs (AMD EPYC).", "ωB97X-D3(BJ) relaxation of a complex, its vibrations, and single points in four functionals, in PySCF (17 atoms): 3,788 s on 16 vCPUs (AMD EPYC).", "CCSD(T) in a triple-zeta basis, and MP2 in that and a quadruple-zeta one, in PySCF, 2 runs (15 to 17 atoms): 3,082 to 9,589 s each on 32 vCPUs (AMD EPYC).", "CCSD(T) in a triple-zeta basis, and MP2 in that and a quadruple-zeta one, in PySCF, 2 runs (5 to 12 atoms): 357 to 392 s each on 8 vCPUs (AMD EPYC).", "CCSD(T) in a triple-zeta basis, and MP2 in that and a quadruple-zeta one, in PySCF (2 atoms): 4 s on 4 vCPUs (AMD EPYC)."]}